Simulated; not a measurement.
{"property": "local vibrational modes of a defect", "host": "4H-SiC", "formula": "SiC", "defect": "B on a site of Si paired with a vacancy of C", "symbol": "B_Si–v_C", "charge": "-1", "space_group_of_the_host": "P6_3mc", "series": ["Local modes of B on a site of Si paired with another defect, in 4H-SiC", "Local modes of B_Si–v_C in 4H-SiC, by charge", "Local modes of B_Si–v_C(-1) across hosts"], "method": "Every value is calculated by DFT, and not measured, in the plane-wave PAW program VASP 6.6.1, and is in the meta-GGA r²SCAN unless it's under another method's name. The cell has 96 sites, on the lattice of r²SCAN in our DFT code, with one mean-value k-point, a cutoff of 500 eV and the PAW files B_GW, C_GW_new and Si. Its charge has a uniform background, and its forces no correction for that. Each run began with a rough one in PBEsol, from neutral atoms, whose mismatch in charge can set off a BRMIX warning there. The form and spin that it starts from were the lowest at this charge in HSE06, in a search of many sites, shapes and spins in our DFT code, on an earlier build, in which this charge is stable for some Fermi levels. That leaves out states whose carrier spreads into the host's bands. Such a search misses a lower form in about 4% of cases. r²SCAN relaxed that start, and moved the light atom (B#1) by ±0.02 Å along three axes. The other force constants began as the perfect supercell's in r²SCAN, with guessed springs for new bonds. Those that a local mode needs were then calculated, by further moves along it, until at least 95% of it lay along calculated moves. That analysis is by our own code. To compare methods, the screened hybrid HSE06 and the GGAs PBEsol and RPBE were each set to relax the defect in that cell, and to move it there along the highest of those modes, up to three (only the highest of a degenerate set), allowing for a small change in their shape. All keep that one lattice. Each method's own would change its values. There is no dispersion term, spin–orbit coupling, temperature or zero-point expansion of the lattice.", "lab_check": "For modes of heavier atoms, r²SCAN passed a check against 45 measured lines in semiconductors, with none in an oxide. It found no mode for one. Its harmonic values of the rest were 2.0% off on average and 9% at worst, and its changes between defects in one host were 8% off, with the right sign in 269 of the 270 that were over 3%. HSE06 was about 2% off, and PBEsol and RPBE 3 to 4% too low. Over both H and heavier atoms, 45 isotope shifts were 4.6% off. Most of the measured lines were read in abstracts, reviews and tables, and no mode in a gap of the host's bands was among them.", "known_error": "In 95 defects in oxides, nitrides and other crystals with wide gaps, a cell of about twice this size changed local modes by 0.5% on average and 2.6% at most, but for one that relaxed otherwise. A 2×2×2 k-mesh changed those of about 120 defects by 0.2% on average and 3% at most. Harder PAW files at 950 eV changed 115 defects' modes by 0.5% on average and 7% at most. Moving every atom changed three defects' by at most 0.2%. A mode near a band's edge can count as local in one cell and not in another, and one can be missed if it's weakly localised, above all in a gap, or if it lies mostly on a displaced neighbour. Under 1,000 cm⁻¹ HSE06's values, which come from its forces, are now and then rough. ", "definitions": "A local mode here lies outside the perfect crystal's phonon bands (over 1% above their top, or in a gap and 2.5% clear of them), and has at least 30% of its kinetic energy on the light atoms and their neighbours. The defect's other atoms may have modes of their own, which are given apart, and only where they were calculated and lie over 2% above the bands. The point group is that of the atoms within about 3 Å of the defect, to 0.05 Å. Modes that it makes degenerate are given as one, at their mean, since the cell's shape and its k-points can split them, and can lower the point group too. Wavenumbers are harmonic unless they're called anharmonic, and are for each element's commonest isotope. Whether a mode shows in infrared absorption or Raman scattering isn't calculated. A light atom's force constants and own wavenumbers are with every other atom held, along its three principal axes, and aren't lines of a spectrum. Its quartiles are those of the wavenumbers among which its kinetic energy along that axis is shared once all atoms move. Inside the host's bands these are rough, since they rest mostly on the perfect crystal's force constants, and are no sharp lines. A small v is a vacancy.", "structure_in_r²SCAN": {"shape": "One B lies 0.46 Å from a 4-fold site of Si, with 3 C at 1.63 to 1.64 Å. A 4-fold site of C is empty, 2.34 Å from the B.", "point_group": "C1", "atoms_Å": {"B#1": "0.000 0.000 0.000", "C#2": "-1.405 0.423 -0.715", "C#3": "1.408 0.426 -0.719", "C#4": "-0.007 -0.392 1.598", "C#5": "-1.492 -3.106 -3.298"}, "largest_force_left_eV/Å": 0.003}, "electrons_in_r²SCAN": {"net_spin_μB": 0, "least_gap_within_one_spin_at_the_k_point_eV": 1.07, "energies_of_other_net_spins_above_it_unrelaxed_eV": {"2 μB": 0.9}}, "top_of_the_host's_phonon_bands_in_r²SCAN": "956 cm⁻¹, from the force constants of a perfect cell of 160 sites. Those lack the long-range field of the longest longitudinal optical waves, which may lie higher, or in a gap. Without that field a gap among the optical bands can also close, and a mode in it then isn't listed.", "local_modes": [{"r²SCAN_wavenumber_cm⁻¹": 707, "degeneracy": 1, "lies": "in the gap between the host's phonon bands, from 627 to 740 cm⁻¹", "motion": "It's mostly a motion of other atoms, with under a tenth of its kinetic energy on B#1.", "shares_of_its_kinetic_energy": {"C#2": 0.31, "C#5": 0.13, "C#4": 0.1, "C#3": 0.06, "B#1": 0.03}, "moves_for_a_longest_of_1": {"B#1": "0.26 -0.10 0.14", "C#2": "-0.21 0.89 0.41", "C#3": "-0.03 -0.45 -0.04", "C#4": "0.27 -0.43 -0.26", "C#5": "0.45 0.29 0.36"}, "changes_of_bonds_with_those_moves": {"B#1–C#2": 0.54, "B#1–C#3": -0.26, "B#1–C#4": -0.31}, "isotopes_in_r²SCAN": [{"change": "¹⁰B in place of ¹¹B at B#1", "wavenumber_cm⁻¹": 708, "shift_cm⁻¹": 0.9}, {"change": "¹³C in place of ¹²C at C#2", "wavenumber_cm⁻¹": 698, "shift_cm⁻¹": -8.9}], "by_method_cm⁻¹": {"r²SCAN": 707, "HSE06": 712, "PBEsol": 699, "RPBE": 702}, "methods'_range_as_%_of_their_mean": 1.8}, {"r²SCAN_wavenumber_cm⁻¹": 700, "degeneracy": 1, "lies": "in the gap between the host's phonon bands, from 627 to 740 cm⁻¹", "motion": "It's mostly a motion of other atoms, with under a tenth of its kinetic energy on B#1.", "shares_of_its_kinetic_energy": {"C#3": 0.35, "C#4": 0.26, "B#1": 0.04}, "moves_for_a_longest_of_1": {"B#1": "-0.19 -0.16 0.27", "C#2": "-0.06 -0.07 0.10", "C#3": "0.25 0.84 0.48", "C#4": "-0.25 -0.74 -0.39", "C#5": "0.05 0.03 0.02"}, "changes_of_bonds_with_those_moves": {"B#1–C#3": 0.54, "B#1–C#4": -0.5}, "isotopes_in_r²SCAN": [{"change": "¹⁰B in place of ¹¹B at B#1", "wavenumber_cm⁻¹": 702, "shift_cm⁻¹": 1.4}], "by_method_cm⁻¹": {"r²SCAN": 700, "HSE06": 705, "PBEsol": 692, "RPBE": 695}, "methods'_range_as_%_of_their_mean": 1.9}], "light_atoms_in_r²SCAN": [{"atom": "B#1", "neighbours_Å": {"C#2": 1.632, "C#3": 1.637, "C#4": 1.645}, "principal_axes": [{"axis": "-0.92 0.13 -0.36", "force_constant_eV/Å²": 23.1, "own_wavenumber_cm⁻¹": 755, "quartiles_cm⁻¹": [560, 800, 950]}, {"axis": "0.38 0.29 -0.88", "force_constant_eV/Å²": 21.9, "own_wavenumber_cm⁻¹": 735, "quartiles_cm⁻¹": [550, 700, 920]}, {"axis": "0.01 0.95 0.31", "force_constant_eV/Å²": 14.7, "own_wavenumber_cm⁻¹": 603, "quartiles_cm⁻¹": [540, 580, 620]}]}], "bonds_by_method_Å": {"mean from B#1 to C#2, C#3 and C#4": {"r²SCAN": 1.638, "HSE06": 1.636, "PBEsol": 1.631, "RPBE": 1.633}}, "host_crystal": {"primitive_cell_Å": ["3.0779 0.0000 0.0000", "-1.5390 2.6655 0.0000", "0.0000 0.0000 10.0772"], "supercell_matrices": {"96 sites": [[4, 2, 0], [-2, 2, 0], [1, 2, 1]]}}, "run_times": ["r²SCAN relaxation, force constants and local modes, in VASP, in the small cell (95 atoms): 4,839 s on 16 vCPUs (AMD EPYC).", "HSE06 relaxation and displacements, in VASP, in the small cell (95 atoms): 1,140 s on 32 vCPUs (AMD EPYC).", "PBEsol relaxation and displacements, in VASP, in the small cell (95 atoms): 290 s on 16 vCPUs (Intel Xeon).", "RPBE relaxation and displacements, in VASP, in the small cell (95 atoms): 251 s on 16 vCPUs (AMD EPYC).", "r²SCAN single point at another spin, in VASP, in the small cell (95 atoms): 99 s on 16 vCPUs (AMD EPYC)."]}